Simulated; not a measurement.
{"series": "Single impacts of Ar at 50 eV on a free monolayer of h-BN, along the normal", "what_changes": "the aim", "about": "These values are gathered from the members' own records, and the series may have further members that aren't given here. A pair of members is compared in the methods that have both. The methods disagree on it if two put it in opposite orders, each by more than any stated margin, and it's otherwise too close to tell if one is within that margin. Signs are counted likewise. A percentage is null where the mean size is within the margin. Agreement between methods doesn't show that they're right.", "quantities": [{"quantity": "the share of its energy that the projectile takes away, in %", "methods_and_checks": ["Each value is from one trajectory of a neutral atom into a slab at rest, by Born–Oppenheimer dynamics in VASP in the functional that is named. It hasn't been checked against measurements. The periodic cells are small, which can change what leaves and the damage. Such cells were tested against much larger ones with Ar, on a learned potential. Where either cell lost an atom off its top, both lost as many in about 70%. The counts of broken bonds differed by 28% of their mean. Bonds are judged by distance."], "members": [{"member": "a point 0.1 Å from the highest B atom", "note": "In r²SCAN: The Ar is reflected, and keeps 1.36 eV (2.7% of its energy). Knocked out through the back: B. Once relaxed, the slab's remaining atoms are within 0.3 Å of their places, and no bond between them is broken or new. Its own record lists a doubt.", "r²SCAN": 2.7}, {"member": "a point 0.1 Å from the middle of the widest gap between the top atoms", "note": "In r²SCAN: The Ar is reflected, and keeps 2.46 eV (4.9% of its energy). Nothing else leaves within 537 fs. No bond is left broken or new. Its own record lists a doubt.", "r²SCAN": 4.9}, {"member": "point 1 of an evenly scattered sequence", "note": "In r²SCAN: The Ar is reflected, and keeps 3.35 eV (6.7% of its energy). Knocked out through the back: N. Once relaxed, the slab's remaining atoms are within 0.5 Å of their places, and no bond between them is broken or new. Its own record lists a doubt.", "r²SCAN": 6.7}, {"member": "point 2 of an evenly scattered sequence", "note": "In r²SCAN: The Ar goes right through the slab, and keeps 7.37 eV (14.7% of its energy). Knocked out through the back: N. Once relaxed, the slab's remaining atoms are within 0.4 Å of their places, and no bond between them is broken or new. Its own record lists a doubt.", "r²SCAN": 14.7}]}, {"quantity": "the projectile's greatest depth beneath the host's highest atom, in Å", "methods_and_checks": ["Each value is from one trajectory of a neutral atom into a slab at rest, by Born–Oppenheimer dynamics in VASP in the functional that is named. It hasn't been checked against measurements."], "members": [{"member": "a point 0.1 Å from the highest B atom", "note": "Its own record lists a doubt.", "r²SCAN": 0.22}, {"member": "a point 0.1 Å from the middle of the widest gap between the top atoms", "note": "Its own record lists a doubt.", "r²SCAN": 1.76}, {"member": "point 1 of an evenly scattered sequence", "note": "Its own record lists a doubt.", "r²SCAN": 0.84}, {"member": "point 2 of an evenly scattered sequence", "note": "It goes right through the slab. Its own record lists a doubt."}]}, {"quantity": "the greatest kinetic energy of any of the slab's atoms, in eV", "methods_and_checks": ["Each value is from one trajectory of a neutral atom into a slab at rest, by Born–Oppenheimer dynamics in VASP in the functional that is named. It hasn't been checked against measurements."], "members": [{"member": "a point 0.1 Å from the highest B atom", "note": "Its own record lists a doubt.", "r²SCAN": 17.35}, {"member": "a point 0.1 Å from the middle of the widest gap between the top atoms", "note": "Its own record lists a doubt.", "r²SCAN": 6.16}, {"member": "point 1 of an evenly scattered sequence", "note": "Its own record lists a doubt.", "r²SCAN": 15.82}, {"member": "point 2 of an evenly scattered sequence", "note": "Its own record lists a doubt.", "r²SCAN": 23.24}]}, {"quantity": "the potential energy at the step with the greatest force on the projectile, in eV", "methods_and_checks": ["Single points in VASP on structures from one r²SCAN trajectory for each member, counted from the slab at rest and the projectile far away. All the methods share those structures, and what an impact leaves is partly chance, so their agreement doesn't make a jump between members a trend. No such energy has been checked against a measurement."], "members": [{"member": "a point 0.1 Å from the highest B atom", "note": "Its own record lists a doubt.", "r²SCAN": 21.88, "r²SCAN+rVV10": 21.74, "PBEsol": 20.73, "RPBE": 22.21}, {"member": "a point 0.1 Å from the middle of the widest gap between the top atoms", "note": "Its own record lists a doubt.", "r²SCAN": 19.16, "r²SCAN+rVV10": 19.01, "PBEsol": 17.77, "RPBE": 19.26}, {"member": "point 1 of an evenly scattered sequence", "note": "Its own record lists a doubt.", "r²SCAN": 21.39, "r²SCAN+rVV10": 21.24, "PBEsol": 20.22, "RPBE": 21.66}, {"member": "point 2 of an evenly scattered sequence", "note": "Its own record lists a doubt.", "r²SCAN": 17.49, "r²SCAN+rVV10": 17.33, "PBEsol": 16.49, "RPBE": 17.61}], "agreement": {"margin": 0.2, "all methods": {"on_each_member's_sign": {"agree": 4, "disagree": 0}, "on_each_pair's_order": {"agree": 6, "disagree": 0}}, "r²SCAN+rVV10 against r²SCAN": {"on_each_member's_sign": {"agree": 4, "disagree": 0}, "on_each_pair's_order": {"agree": 6, "disagree": 0}, "mean_difference": -0.15, "mean_absolute_difference_as_percent_of_the_mean_size": 0.8, "mean_absolute_difference_in_changes_between_members_as_percent_of_their_mean_size": 0.4}, "PBEsol against r²SCAN": {"on_each_member's_sign": {"agree": 4, "disagree": 0}, "on_each_pair's_order": {"agree": 6, "disagree": 0}, "mean_difference": -1.18, "mean_absolute_difference_as_percent_of_the_mean_size": 5.9, "mean_absolute_difference_in_changes_between_members_as_percent_of_their_mean_size": 7.7}, "RPBE against r²SCAN": {"on_each_member's_sign": {"agree": 4, "disagree": 0}, "on_each_pair's_order": {"agree": 6, "disagree": 0}, "mean_difference": 0.205, "mean_absolute_difference_as_percent_of_the_mean_size": 1.0, "mean_absolute_difference_in_changes_between_members_as_percent_of_their_mean_size": 5.5}}}, {"quantity": "the lasting energy of the relaxed slab and of all that left it, in eV", "methods_and_checks": ["Single points in VASP on structures from one r²SCAN trajectory for each member, counted from the slab at rest and the projectile far away. All the methods share those structures, and what an impact leaves is partly chance, so their agreement doesn't make a jump between members a trend. No such energy has been checked against a measurement. The periodic cells are small, which can change what leaves and the damage. Such cells were tested against much larger ones with Ar, on a learned potential. Where either cell lost an atom off its top, both lost as many in about 70%. The counts of broken bonds differed by 28% of their mean. Bonds are judged by distance."], "members": [{"member": "a point 0.1 Å from the highest B atom", "note": "One k-point couples the damage to its periodic images, so each method's value includes +0.00 eV, by which a shifted 2×2 mesh changes r²SCAN's on the same structures. Its own record lists a doubt.", "r²SCAN": 16.3, "r²SCAN+rVV10": 16.38, "PBEsol": 17.0, "RPBE": 15.57}, {"member": "a point 0.1 Å from the middle of the widest gap between the top atoms", "note": "No bond is left broken or new. Its own record lists a doubt."}, {"member": "point 1 of an evenly scattered sequence", "note": "One k-point couples the damage to its periodic images, so each method's value includes +0.00 eV, by which a shifted 2×2 mesh changes r²SCAN's on the same structures. Its own record lists a doubt.", "r²SCAN": 12.75, "r²SCAN+rVV10": 12.8, "PBEsol": 13.17, "RPBE": 11.94}, {"member": "point 2 of an evenly scattered sequence", "note": "One k-point couples the damage to its periodic images, so each method's value includes +0.00 eV, by which a shifted 2×2 mesh changes r²SCAN's on the same structures. Its own record lists a doubt.", "r²SCAN": 12.69, "r²SCAN+rVV10": 12.75, "PBEsol": 13.12, "RPBE": 11.93}], "agreement": {"margin": 0.3, "all methods": {"on_each_member's_sign": {"agree": 3, "disagree": 0}, "on_each_pair's_order": {"agree": 2, "disagree": 0, "too_close_to_tell": 1}}, "r²SCAN+rVV10 against r²SCAN": {"on_each_member's_sign": {"agree": 3, "disagree": 0}, "on_each_pair's_order": {"agree": 2, "disagree": 0, "too_close_to_tell": 1}, "mean_difference": 0.0633, "mean_absolute_difference_as_percent_of_the_mean_size": 0.5, "mean_absolute_difference_in_changes_between_members_as_percent_of_their_mean_size": 0.8}, "PBEsol against r²SCAN": {"on_each_member's_sign": {"agree": 3, "disagree": 0}, "on_each_pair's_order": {"agree": 2, "disagree": 0, "too_close_to_tell": 1}, "mean_difference": 0.517, "mean_absolute_difference_as_percent_of_the_mean_size": 3.7, "mean_absolute_difference_in_changes_between_members_as_percent_of_their_mean_size": 7.8}, "RPBE against r²SCAN": {"on_each_member's_sign": {"agree": 3, "disagree": 0}, "on_each_pair's_order": {"agree": 2, "disagree": 0, "too_close_to_tell": 1}, "mean_difference": -0.767, "mean_absolute_difference_as_percent_of_the_mean_size": 5.5, "mean_absolute_difference_in_changes_between_members_as_percent_of_their_mean_size": 2.2}}}]}